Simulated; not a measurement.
{"formula": "Y6IrTe5", "space_group": "C2/m", "property": "orbital make-up of the electronic states", "method": {"name": "r²SCAN+rVV10, with Löwdin's projections of the states", "program": "our DFT code", "known_error": "In our tests on 61 crystals, our DFT code and VASP agreed within 0.05 eV on a centre and 1 point on a share nine times in ten, but another choice of orbitals often changes a share by 10 to 60% of itself, and typically moves a centre by 0.1 eV, or by 0.3 for an early metal's d and 0.7 for a metal's p."}, "notes": ["Our DFT code projects the states on free atoms' orbitals, made orthogonal by Löwdin's method, and our own script averages over energy, so counts and shares are approximate.", "A shell's centre is the mean energy of the middle 80% of its filled states, over all its element's atoms, and its marks are the means around their 10% and 90% points. Its count includes its share of the bonds, so a formally empty shell has one too.", "Energies are from the Fermi level, and states are counted down to −12 eV, or −17 for Y 4d, Te 5s and Te 5p. A shell may have gaps between its marks, so its centre is a mean and needn't be a level. Weight in a distant band can pull a mark far out, and the centre too.", "Densities of states are of both spins, and are converged to about 5%, except beside narrow peaks and in dips. Those at the Fermi level are averaged over about 0.1 eV, so beside a steep edge they take in its tail.", "The rest of the states lies in shells that aren't named, such as most elements' outer s, or in no orbital, as between the atoms. Most metals' empty p shells aren't projected on, so their neighbours' counts and shares take in part of that weight.", "The d shell of Y is wide enough to take in part of the neighbours' states, so its weight in the filled states and at the Fermi level can be too high.", "These states are calculated without spin–orbit coupling, which would split Ir 5d and Te 5p."], "caution": "The crystal's structure or ground state is in some doubt; see the notes after the results.", "structure": {"cell": {"a": 7.566, "b": 13.061, "c": 7.513, "beta": 109.52}, "sites": [["Y", "4i", 0.2156, 0, 0.7699], ["Y", "8j", 0.2197, 0.1475, 0.2219], ["Ir", "2a", 0, 0, 0], ["Te", "2d", 0, 0.5, 0.5], ["Te", "4g", 0, 0.3359, 0], ["Te", "4h", 0, 0.1796, 0.5]], "relaxed_in": "r²SCAN+rVV10", "starting_structure": "a guess, made by putting other elements into another crystal's structure, and relaxing or resizing it with learned potentials"}, "values": {"filled_shells": {"Y 4d": {"electrons_per_atom": 2.1, "centre_eV": -2.82, "lower_mark_eV": null, "upper_mark_eV": -0.2}, "Ir 5d": {"electrons_per_atom": 7.9, "centre_eV": -2.85, "lower_mark_eV": -3.4, "upper_mark_eV": -2.5}, "Te 5s": {"electrons_per_atom": 1.7, "centre_eV": -12.25, "lower_mark_eV": -12.6, "upper_mark_eV": -11.8}, "Te 5p": {"electrons_per_atom": 4.6, "centre_eV": -3.88, "lower_mark_eV": -5.1, "upper_mark_eV": -2.6}}, "states_at_the_fermi_level_per_eV_per_atom": 0.45, "mean_states_per_eV_per_atom_in_ranges_from_the_fermi_level": {"−1.5 to 0 eV": 0.28, "−0.3 to 0 eV": 0.84, "0 to 0.3 eV": 0.27, "0 to 1.5 eV": 0.43}, "shares_at_the_fermi_level_percent": {"Y 4d": 74, "Te 5p": 7, "Ir 5d": 1, "the rest": 17}, "states_at_the_fermi_level_per_eV_per_atom_of_its_element": {"Y 4d": 0.67, "Ir 5d": 0.06, "Te 5s": 0.004, "Te 5p": 0.075}}, "ground_state": {"method": "r²SCAN+rVV10", "program": "our DFT code", "energy_above_hull_meV_per_atom": 0, "magnetic_order": "ferromagnetic", "kind_of_order_is_decided_in_this_method": false}, "repeats": [{"of": "the analysis of the shells", "report": ["Where the record gives no value, any figure that this repeat has for it isn't a value either.", "Our own script projected VASP's r²SCAN+rVV10 states of our DFT code's structure on free atoms' orbitals, made orthogonal by Löwdin's method, so counts and shares are approximate.", "Filled states per atom, of the shells that this analysis covers, with their centre, and in brackets their mean energies around the 10% and the 90% mark: Y 4d, 2.1 electrons at −2.82 eV (−7.50 to −0.19); Ir 5d, 7.8 electrons at −2.84 eV (−3.41 to −2.46); Te 5s, 1.7 electrons at −12.24 eV (−12.63 to −11.74); Te 5p, 4.5 electrons at −3.87 eV (−5.13 to −2.63).", "Energies are from the Fermi level, and states are counted down to −12 eV, or −17 for Y 4d, Te 5s and Te 5p. A shell may have gaps between its marks, and a little weight in a distant band can pull either one far out. The d shell of Y is wide enough to take in part of its neighbours' states, so its count can be too high."]}, {"of": "the analysis of the Fermi level", "report": ["Where the record gives no value, any figure that this repeat has for it isn't a value either.", "Our own script projected VASP's r²SCAN+rVV10 states of our DFT code's structure on free atoms' orbitals, made orthogonal by Löwdin's method, so counts and shares are approximate.", "States at the Fermi level, per eV and per atom of each element: Y 4d 0.670, Ir 5d 0.060, Te 5s 0.005 and Te 5p 0.079. So the states there are 73% Y 4d, 1% Ir 5d, 7% Te 5p and 18% in other orbitals. The d shell of Y is wide enough to take in part of its neighbours' states, so its share can be too high.", "All the states, of both spins, per eV and atom: 0.457 at the Fermi level. Below it they average 0.857 over 0.3 eV and 0.278 over 1.5 eV, and above it 0.270 and 0.426.", "Within 1.5 eV of the Fermi level, and averaged over about 0.1 eV, that density is highest (0.94) at −0.25 eV, and stays above half of that from −0.42 to −0.03 eV. Unaveraged, it is under 0.002, as in a gap or a very light band, from about −2.15 to −0.80 eV."]}], "notes_on_the_results": {"notes": ["Part of Y 4d lies far down, among the s bands, which pull its lower mark down to −7.5 eV, so that isn't given as a value.", "Within 1.5 eV of the Fermi level the density of states, per eV and atom and averaged over about 0.1 eV, is highest (0.94) at −0.25 eV. It stays above half of that from −0.42 to −0.03 eV. Unaveraged, it is under 0.002, as in a gap or a very light band, from about −2.17 to −0.77 eV.", "The remaining notes are on the crystal's structure and ground state.", "The magnetic order is undecided, since the lowest states are too close to rank with confidence. DFT often gives a metal weak moments that the real one lacks, so this one's may not be real."]}, "run_times": {"this_property": ["Our DFT code, r²SCAN+rVV10 single point with density of states (12 atoms, 180 k-points, 1,210-point k-mesh for the density of states, spin-polarised): 2.4 min on 16 vCPUs (AMD EPYC)."]}}